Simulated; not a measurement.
{"formula": "V5Cu4Si4", "space_group": "I4/m", "property": "altermagnetism and spin splitting", "method": {"name": "r²SCAN", "program": "dft", "known_error": "Its classing of a given order agreed with a second analysis for all 137 antiferromagnets in our tests, so it is as sure as the calculated order and structure."}, "caution": "The crystal's structure or ground state is in some doubt; see the notes after the results.", "structure": {"cell": {"a": 9.715, "c": 3.471}, "sites": [["V", "2a", 0, 0, 0], ["V", "8h", 0.3072, 0.3772, 0], ["Cu", "8h", 0.105, 0.5864, 0], ["Si", "8h", 0.0642, 0.2436, 0]], "relaxed_in": "r²SCAN", "starting_structure": "a guess, made by putting other elements into another crystal's structure, and relaxing or resizing it with learned potentials"}, "values": {"is_altermagnet": false, "largest_spin_moment_within_a_sphere_μB": 0.42}, "ground_state": {"method": "r²SCAN", "program": "dft", "energy_above_hull_meV_per_atom": 58, "magnetic_order": "antiferromagnetic", "kind_of_order_is_decided_in_this_method": false}, "notes_on_the_results": {"notes": ["In the calculated order, spins are opposed in all of the V2–V2 pairs at 3.22 Å and in none at 3.47 Å. An element's sites are numbered as they come in the structure. The real crystal's pattern can be another.", "It isn't an altermagnet, since an inversion takes one spin's atoms to the other's, which makes the two spins' bands the same at every k-point. None of the orders that were searched is one.", "The remaining notes are on the crystal's structure and ground state.", "The magnetic order is undecided, since the lowest states are too close to rank with confidence. Only some starts reach its moments, and DFT often gives such a metal moments that the real one lacks, so this one's may not be real."]}}